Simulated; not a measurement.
{"formula": "Na4CaSi2Te6", "space_group": "C2", "property": "Bader charges", "method": {"name": "r²SCAN+rVV10, with Bader's analysis of the density", "program": "our DFT code", "known_error": "In our tests on over 100 crystals, our DFT code's and VASP's mean charges of an element differed by 0.01 e in the median, and by about 0.3 e at most, in perchlorates, where our DFT code's match a calculation with all the electrons."}, "notes": ["A Bader charge is not an oxidation state: in a salt it's usually smaller, and in an alloy it also counts how the atoms share the space.", "Our own script averages the atoms' charges, and gives any maximum of the density on a bond between two like atoms of a non-metal or metalloid to those atoms.", "The values leave out spin–orbit coupling.", "The remaining notes are on the crystal's structure and ground state.", "The gap in r²SCAN+rVV10 is typically 20 to 30% too narrow, by our tests.", "With spin–orbit coupling a gap in r²SCAN+rVV10 is usually too narrow, so it needn't be nearer the real one than the gap without."], "structure": {"cell": {"a": 7.537, "b": 13.039, "c": 8.341, "beta": 107.5}, "sites": [["Na", "2a", 0, 0, 0], ["Na", "2a", 0, 0.3266, 0], ["Na", "2a", 0, 0.6615, 0], ["Na", "2b", 0, 0.1628, 0.5], ["Ca", "2b", 0, 0.4954, 0.5], ["Si", "4c", 0.0484, 0.8295, 0.6473], ["Te", "4c", 0.2343, 0.6684, 0.7419], ["Te", "4c", 0.2375, 0.8326, 0.2577], ["Te", "4c", 0.2444, 0.9868, 0.7426]], "relaxed_in": "r²SCAN+rVV10", "starting_structure": "a guess, made by putting other elements into another crystal's structure, and relaxing or resizing it with learned potentials"}, "values": {"mean_charges_e": {"Na": 0.85, "Ca": 1.48, "Si": 0.79, "Te": -1.08}, "mean_basin_volumes_Å3": {"Na": 10.3, "Ca": 15.0, "Si": 15.8, "Te": 50.5}}, "ground_state": {"method": "r²SCAN+rVV10", "program": "our DFT code", "energy_above_hull_meV_per_atom": 0, "magnetic_order": "none"}, "run_times": {"this_property": ["Our DFT code, r²SCAN+rVV10 single point with Bader charges (13 atoms, 100 k-points): 22 s on 16 vCPUs (AMD EPYC)."]}}